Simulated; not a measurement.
{"formula": "NiGaAl4", "space_group": "I4_1/amd", "property": "plasma frequency and Fermi velocity", "method": {"name": "r²SCAN", "program": "The DFT code and BoltzTraP2 26.3.1", "known_error": "In our tests on 28 metals, its plasma frequencies missed the measured ones by 13% in the median and were mostly too high, most of all in the magnets Fe and FeSn, at 1.7 and 2.6 times the measured."}, "notes": ["BoltzTraP2 interpolated the bands from 278 irreducible k-points. The sums over the Fermi surface are at 300 K, without spin–orbit coupling. The plasma frequency is Drude's, unscreened. All electrons are taken to have one mean free path λ, which isn't calculated. Correlations that make electrons heavier are left out."], "values": {"plasma_frequency_eV": 5.68, "rms_fermi_velocity_1e5_m_per_s": 9.33, "resistivity_times_mean_free_path_1e-16_ohm_m2": 15.8, "lowest_plasma_frequency_eV": 5.64, "highest_plasma_frequency_eV": 5.75, "resistivity_times_mean_free_path_along_best_axis_1e-16_ohm_m2": 15.6, "resistivity_times_mean_free_path_along_worst_axis_1e-16_ohm_m2": 15.8}, "structure": {"origin_choice": 2, "cell": {"a": 5.855, "c": 11.456}, "sites": [["Ni", "4a", 0, 0.75, 0.125], ["Ga", "4b", 0, 0.25, 0.375], ["Al", "16f", 0.2263, 0, 0]], "relaxed_in": "r²SCAN", "starting_structure": "a guess, made by putting other elements into another crystal's structure, and relaxing or resizing it with learned potentials"}, "ground_state": {"method": "r²SCAN", "program": "dft", "energy_above_hull_meV_per_atom": 0, "magnetic_order": "none"}, "notes_on_the_results": {"notes": ["The plasma frequency is 5.64 eV in the ab plane and 5.75 along c, with a root mean square of 5.68. On their own k-mesh, these sums have 0.23 states per eV and atom at the Fermi level.", "The resistivity times λ is 15.8 × 10⁻¹⁶ Ω m² in the ab plane and 15.6 along c, with a harmonic mean of 15.8."]}, "run_times": {"this_property": ["r²SCAN single point with band energies (12 atoms, 245 k-points, bands at 46 k-points): 12 s on 4 vCPUs (AMD EPYC).", "r²SCAN single point with band energies, 4 runs (12 atoms, 245 k-points): from 6 s (bands at 105 k-points) to 15 s (bands at 320 k-points) on 16 vCPUs (AMD EPYC), summing to 47 s.", "BoltzTraP2, band interpolation and Boltzmann transport, 3 runs (12 atoms, 6 bands): from 11 s (46 irreducible k-points) to 13 s (278 irreducible k-points) on 4 vCPUs (AMD EPYC), summing to 35 s.", "Together these used 16 vCPU-minutes."]}}